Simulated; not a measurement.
{"capacitor": "A film of tetragonal (P4₂/nmc) Hf₀.₅Zr₀.₅O₂ (100), 8 cation planes thick, at the polar bulk's lattice, between Mo(110) electrodes", "model": "It's a periodic stack at 0 K, which starts as one domain with abrupt, coherent interfaces, though the search may move their outermost anions. One slab of the electrode joins the film's top to the next image's bottom, which shorts the capacitor. The cell's area is 79.2 Å², each plane has 6 of the film's cations, and the electrodes are strained onto it. The alloy is one ordered arrangement, with the same composition in every layer, so its gap can differ from a random alloy's. Below, the bulk is a crystal that is held at the film's lattice in the plane, and relaxed across it. Unless a change is named, the film starts stoichiometric, with each face ending in half of a plane of O, one for each outermost cation. The face's indices are those of the fluorite's cube, and the fourfold axis lies in the plane, along the polar bulk's long axis. Polarisation is counted from the cubic fluorite's, with every O kept between its two planes of cations.", "method": "Plane-wave PAW DFT in VASP 6.6.1 at 520 eV, with 2 irreducible k-points, Gaussian smearing of 0.15 eV and no spin. For each face the learned potential PET-MAD proposed structures, from a basin-hopping search of the registry and the outermost atoms' places, at one orientation of the electrode. Where it found several low ones, they were ranked by three DFT steps each, in a film of 6 cation planes whose middle was held as in the bulk. The whole stack's atoms and its third cell vector were then relaxed in r²SCAN+rVV10, with PET-MAD proposing the steps. Every other method is a single point on that structure. A barrier is the distance from the Fermi level to the film's band edge, extrapolated to its outermost cations along the straight line of the electrostatic potential at its middle's atoms, whose slope is the field. In a polar (001) fluorite that line is fitted with a tail from each face, which falls to 31% a plane, so its field is the one that the middle would have without the faces' distortions. r²SCAN+rVV10's edges are those of a crystal that repeats the film's middle, on a Γ-centred mesh and without spin–orbit coupling. Each other method's edges are those, moved by its difference from r²SCAN+rVV10 in the bulk. r²SCAN+rVV10, PBEsol, LDA and RPBE, whose gaps are too small, are each self-consistent in the whole stack, as is TASK, whose gap is wider. The values with HSE06's edges keep r²SCAN+rVV10's potential and Fermi level in the stack. The polarisation is the Berry phase of the crystal that repeats the middle, and the displacement field adds the electrons' response to the film's field, by PBEsol's optical permittivity. A layer's offset is null where it lacks a fifth or more of the bulk's anions. A contact is a pair within 1.2 times the sum of its covalent radii, and isn't a bond where anions lie between two metals.", "known_errors": "These ideal interfaces miss our marks against measured ones, which are rough, oxidised and full of defects. Our 52 barriers with HSE06's edges are a mean of 0.6 eV (28%) off, counting three that we couldn't calculate as wholly wrong, and their changes between electrodes 0.47 eV (94%), with 71% of signs right. In GaN the Fermi level always came out too near the valence band, by up to 1.2 eV. In our own tests, HSE06 in the whole stack differed from its edges alone by a mean of 0.15 eV, and by up to 0.7 (25%). An electrode twice as thick moved two stacks' barriers by up to 0.07 eV (3%), and Quantum ESPRESSO matched VASP's PBEsol barriers to a mean of 0.01 eV (under 1%). These energies have no measured values to be checked against. Faces of nearly the same energy can have very different barriers, and the search can miss a lower one. Between HfO₂, Hf₀.₅Zr₀.₅O₂ and ZrO₂ on one electrode, beyond the usual shift between those films, 30% of the barriers differed by over 0.25 eV (14% of their mean), and the worst by 2.5 eV, which can reverse the change on switching. So such a difference may come from the face that was found, and not from the film or electrode.", "numerical_checks": "The relaxation took 8 DFT points, and left a largest force of 0.030 eV/Å. A single point with spin ended with no moment over 0.05 µB. A finer k-mesh moves PBEsol's barriers by up to 0.022 eV (0.5% of its gap), and the voltage across the film from -0.024 to -0.026 V (by 8%).", "the_film's_bulk": {"lattice": "held at the film's in the plane", "atoms_in_its_cell": 12, "that_cell's_r²SCAN+rVV10_edges_A": [5.245, 5.035, 5.057], "angles_deg": [90.0, 90.0, 90.0], "gaps_eV": {"r²SCAN+rVV10": 4.86, "PBEsol": 4.27, "LDA": 4.22, "RPBE": 4.38, "TASK": 5.58, "HSE06": 6.0}, "the_polar_phase's_r²SCAN+rVV10_polarisation_across_the_film_uC_per_cm2": 54.7, "its_PBEsol_optical_permittivity": 5.22}, "the_electrodes": {"crystal": "bcc Mo", "face": "Mo(110)", "r²SCAN+rVV10_bulk_a_b_c_A": [3.14, 3.14, 3.14], "principal_strains_to_fit_the_film_percent": [2.6, 0.7], "atomic_planes": 5, "atoms_in_its_first_plane": {"Mo": 11}}, "against_the_polar_film": {"about": "Both capacitors have the same atoms and the polar bulk's lattice in the plane, and each has its own lowest interfaces.", "this_film": "It stays tetragonal.", "the_polar_film": "It stays polar, with 98% of the bulk's polarisation across its middle.", "energy_over_the_polar_capacitor_meV_per_formula_unit": {"r²SCAN+rVV10": 49.0, "PBEsol": 45.0, "LDA": 37.0, "RPBE": 61.0, "the_methods_agree_in_sign": "yes", "PBEsol_on_a_finer_k-mesh": 43.0}, "the_same_for_the_bulk_crystals_in_that_plane_meV_per_formula_unit": {"r²SCAN+rVV10": 63.0, "PBEsol": 60.0, "LDA": 57.0, "RPBE": 64.0}, "what_the_two_interfaces_and_the_field_add_to_that_difference_J_per_m2": {"r²SCAN+rVV10": -0.13, "PBEsol": -0.14, "LDA": -0.2, "RPBE": -0.03}}, "the_film": {"outcome": "It stays tetragonal.", "between_the_outermost_cation_planes_A": 17.58, "barriers_at_the_bottom_and_top_eV": {"HSE06's edges on r²SCAN+rVV10's line-up": {"for_electrons": [1.61, 1.58], "for_holes": [4.33, 4.36]}, "r²SCAN+rVV10": {"for_electrons": [1.17, 1.14], "for_holes": [3.64, 3.66]}, "PBEsol": {"for_electrons": [0.95, 0.92], "for_holes": [3.26, 3.29]}, "LDA": {"for_electrons": [0.89, 0.87], "for_holes": [3.27, 3.29]}, "RPBE": {"for_electrons": [1.0, 0.98], "for_holes": [3.32, 3.34]}, "TASK": {"for_electrons": [1.41, 1.39], "for_holes": [4.11, 4.13]}, "PBEsol_on_a_finer_k-mesh": {"for_electrons": [0.97, 0.94], "for_holes": [3.24, 3.27]}}, "upward_field_in_the_film_MV_per_cm": {"r²SCAN+rVV10": -0.1, "PBEsol": -0.1, "LDA": -0.1, "RPBE": -0.1, "TASK": -0.1}, "r²SCAN+rVV10_in_the_middle": {"upward_polarisation_of_its_structure_at_no_field_uC_per_cm2": -0.9, "upward_displacement_field_uC_per_cm2": -1.0, "strain_across_the_film_percent": 0.1}, "r²SCAN+rVV10_cation_planes_from_the_bottom": {"height_A": [0.0, 2.43, 5.0, 7.52, 10.05, 12.58, 15.14, 17.58], "cations'_offset_above_their_layer's_anions_A": [null, -0.03, 0.0, 0.0, -0.01, -0.01, 0.01, null], "that_offset_in_the_bulk_A": [0.0, 0.0, 0.0, 0.0, 0.0, 0.0, 0.0, 0.0], "states_at_the_Fermi_level_per_eV_and_cation": [0.15, 0.011, 0.00077, 7.2e-05, 7.4e-05, 0.00077, 0.011, 0.15], "cations'_mean_Bader_charge_e": [2.37, 2.66, 2.67, 2.67, 2.67, 2.68, 2.66, 2.37]}, "r²SCAN+rVV10_interfaces": {"bottom": {"outermost_cations_to_the_electrode's_first_plane_A": 2.68, "that_plane's_buckling_A": 0.3, "outermost_non-metals'_heights_beyond_those_cations_A": {"O": [0.99, 1.01, 1.01, 1.05, 1.08, 1.17]}, "contacts_from_the_film_to_the_electrode": [{"pair": "O–Mo", "per_nm2": 16.4, "shortest_and_mean_A": [2.11, 2.17]}, {"pair": "Hf–Mo", "per_nm2": 15.1, "shortest_and_mean_A": [2.91, 3.39]}, {"pair": "Zr–Mo", "per_nm2": 15.1, "shortest_and_mean_A": [2.94, 3.37]}], "Bader_charge_of_the_electrode's_nearer_half_e_per_nm2": 1.86, "outermost_non-metals'_mean_Bader_charges_e": {"O": -1.26}, "search": "PET-MAD relaxed 192 structures, and DFT tried 4. In J/m² over the chosen one they had 0.00, 0.05, 0.06, 0.03 in r²SCAN+rVV10, roughly, and 0.00, 0.02, 0.04, 0.09 on PET-MAD."}, "top": {"outermost_cations_to_the_electrode's_first_plane_A": 2.68, "that_plane's_buckling_A": 0.28, "outermost_non-metals'_heights_beyond_those_cations_A": {"O": [0.99, 1.02, 1.02, 1.07, 1.07, 1.18]}, "contacts_from_the_film_to_the_electrode": [{"pair": "O–Mo", "per_nm2": 16.4, "shortest_and_mean_A": [2.1, 2.17]}, {"pair": "Zr–Mo", "per_nm2": 15.1, "shortest_and_mean_A": [2.85, 3.34]}, {"pair": "Hf–Mo", "per_nm2": 13.9, "shortest_and_mean_A": [3.01, 3.38]}], "Bader_charge_of_the_electrode's_nearer_half_e_per_nm2": 1.9, "outermost_non-metals'_mean_Bader_charges_e": {"O": -1.26}, "search": "PET-MAD relaxed 192 structures, and DFT tried 4. In J/m² over the chosen one they had 0.00, 0.05, 0.07, 0.13 in r²SCAN+rVV10, roughly, and 0.00, 0.02, 0.07, 0.11 on PET-MAD."}}, "r²SCAN+rVV10_structure": {"formula": "O96Hf24Zr24Mo55", "cell_A": [[5.245, 0.0, 0.0], [0.005, 15.105, 0.0], [-1.273, 6.874, 31.615]], "only_these_atoms_are_printed": "those from 0.7 Å inside the outermost cations' planes to 3.7 Å outside", "atoms_x_y_z_A": "Mo 0.76 14.75 -2.86; Mo 3.46 13.29 -2.85; Mo 3.93 10.73 -2.71; Mo 4.66 5.36 -2.69; Mo 2.36 3.91 -2.67; Mo 1.78 6.61 -2.67; Mo 0.23 2.29 -2.63; Mo 0.97 12.00 -2.63; Mo 3.13 0.86 -2.60; Mo 4.33 7.91 -2.60; Mo 1.57 9.26 -2.56; O 3.41 9.32 -1.17; O 0.75 13.50 -1.08; O 3.77 4.29 -1.05; O 1.13 3.32 -1.01; O 3.32 14.39 -1.01; O 4.33 1.63 -0.99; Zr 2.74 7.58 -0.06; Zr 2.48 12.70 -0.06; Hf 5.12 15.04 0.00; Hf 5.13 10.04 0.01; Zr 2.82 2.59 0.04; Hf 0.20 4.87 0.07; Hf 0.12 2.66 17.44; Hf 5.06 12.77 17.57; Zr 2.77 4.95 17.59; Hf 0.06 7.65 17.60; Zr 2.49 10.09 17.63; Zr 2.43 0.01 17.64; O 3.72 3.29 18.57; O 1.53 1.71 18.59; O 0.61 14.41 18.60; O 1.05 4.30 18.65; O 3.34 13.50 18.65; O 0.69 9.35 18.76; Mo 4.11 9.28 20.16; Mo 1.61 7.92 20.18; Mo 2.76 2.28 20.20; Mo 3.51 12.00 20.21; Mo 0.43 0.85 20.21; Mo 4.86 4.00 20.22; Mo 4.34 6.61 20.26; Mo 1.94 5.37 20.29; Mo 1.23 10.74 20.29; Mo 3.29 14.75 20.43; Mo 0.75 13.32 20.44"}}, "run_times": ["r²SCAN+rVV10 relaxation of the film's bulk crystal in VASP, 2 runs (12 atoms): 623 to 974 s each on 32 vCPUs (AMD EPYC).", "r²SCAN+rVV10, PBEsol, LDA, RPBE, TASK band edges of the film's bulk crystal in VASP, 2 runs (12 atoms): 110 to 172 s each on 32 vCPUs (AMD EPYC).", "HSE06 band edges of the film's bulk crystal in VASP, 2 runs (12 atoms): 2,856 to 3,103 s each on 32 vCPUs (AMD EPYC).", "r²SCAN+rVV10 Berry phases and PBEsol optical permittivity of the film's bulk crystal in VASP (12 atoms): 1,084 s on 32 vCPUs (AMD EPYC).", "r²SCAN+rVV10 relaxation of an electrode's bulk crystal in VASP (2 atoms): 164 s on 16 vCPUs (AMD EPYC).", "search for an interface's structure with the learned potential PET-MAD, 4 runs (127 atoms): 683 to 1,125 s each on 32 vCPUs (AMD EPYC, Intel Xeon).", "first relaxation of a capacitor with the learned potential PET-MAD, 16 runs (163 to 199 atoms): 15 to 43 s each on 8 vCPUs (AMD EPYC, Intel Xeon).", "r²SCAN+rVV10 relaxation of a capacitor in VASP, with steps from PET-MAD, 16 runs (163 to 199 atoms): 1,366 to 5,478 s each on 32 vCPUs (AMD EPYC, Intel Xeon).", "r²SCAN+rVV10 single point of a capacitor in VASP, with Bader charges by critic2, 2 runs (199 atoms): 1,539 to 2,092 s each on 32 vCPUs (Intel Xeon).", "PBEsol, LDA, RPBE single points of a capacitor in VASP, 2 runs (199 atoms): 1,321 to 2,089 s each on 32 vCPUs (AMD EPYC).", "PBEsol single point of a capacitor in VASP, 2 runs (199 atoms): 1,332 to 1,792 s each on 32 vCPUs (AMD EPYC).", "r²SCAN+rVV10 single point of a capacitor with spin in VASP, 2 runs (199 atoms): 3,592 to 4,545 s each on 32 vCPUs (AMD EPYC, Intel Xeon).", "TASK single point of a capacitor in VASP, 2 runs (199 atoms): 1,601 to 3,344 s each on 32 vCPUs (AMD EPYC, Intel Xeon).", "r²SCAN+rVV10 band edges and Berry phase of a crystal that repeats the film's middle in VASP, 2 runs (12 atoms): 83 to 92 s each on 32 vCPUs (AMD EPYC)."]}